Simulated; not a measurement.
{"series": "Adsorption of GaEt3 on NHx-ended nitrides", "what_changes": "the nitride", "about": "These values are gathered from the members' own records, and the series may have further members that aren't given here. A pair of members is compared in the methods that have both. The methods disagree on it if two put it in opposite orders, each by more than any stated margin, and it's otherwise too close to tell if one is within that margin. Signs are counted likewise. A percentage is null where the mean size is within the margin. Agreement between methods doesn't show that they're right.", "quantities": [{"quantity": "adsorption energy, in eV", "methods_and_checks": ["Plane-wave PAW DFT, with one adsorbate in a periodic slab's cell. A learned potential proposed the poses, r²SCAN+rVV10 relaxed the best, and the other functionals took its lowest structure, which they relaxed again on metals and left as it was elsewhere, so another form may be lower in them. Each value is for the lowest structure found in which the adsorbate stays whole, counted from the clean slab and the free adsorbate, and is negative for binding. A member that reacted in every start, or in effect in its lowest structure, is missing. Reactions weren't searched for and no barrier was calculated, so a member with no remark on a lower product may be only metastable too. Members can also differ in their cell, as each one's coverage shows, and unlike surfaces in their slab's thickness and in how fully they're ended."], "members": [{"member": "AlN(0001), with NH₂ on three in four of the top Al atoms and NH₃ on the rest", "note": "1.0 per nm²; Ga partly bonded to the surface's N at 2.39 Å; its class is unchecked against measurements", "r²SCAN+rVV10": -0.92, "rev-vdW-DF2": -0.74, "RPBE-D3": -0.86, "HSE06-D3": -0.94, "ωB97M-V": -0.99}, {"member": "β-Si₃N₄(0001) with 6.0 NH₂ and 6.0 NH per nm²", "note": "0.7 per nm²; Ga bonded to the surface's N at 2.14 Å; its class is unchecked against measurements", "r²SCAN+rVV10": -1.21, "rev-vdW-DF2": -1.01, "RPBE-D3": -1.09, "HSE06-D3": -1.28, "ωB97M-V": -1.22}, {"member": "TiN(111), with a full layer of NH in the places of the next N", "note": "1.1 per nm²; no bond to the surface; its class is unchecked against measurements", "r²SCAN+rVV10": -0.85, "rev-vdW-DF2": -0.73, "vdW-DF2": -0.75}, {"member": "θ-TaN(0001), with a full layer of NH in the places of the next N", "note": "1.1 per nm²; no bond to the surface; its class is unchecked against measurements", "r²SCAN+rVV10": -0.87, "rev-vdW-DF2": -0.74, "vdW-DF2": -0.76}], "agreement": {"margin": 0.05, "all methods": {"on_each_member's_sign": {"agree": 4, "disagree": 0}, "on_each_pair's_order": {"agree": 3, "disagree": 0, "too_close_to_tell": 3}}, "rev-vdW-DF2 against r²SCAN+rVV10": {"on_each_member's_sign": {"agree": 4, "disagree": 0}, "on_each_pair's_order": {"agree": 3, "disagree": 0, "too_close_to_tell": 3}, "mean_difference": 0.158, "mean_absolute_difference_as_percent_of_the_mean_size": 16.4, "mean_absolute_difference_in_changes_between_members_as_percent_of_their_mean_size": 25.7}, "RPBE-D3 against r²SCAN+rVV10": {"on_each_member's_sign": {"agree": 2, "disagree": 0}, "on_each_pair's_order": {"agree": 1, "disagree": 0}, "mean_difference": 0.09, "mean_absolute_difference_as_percent_of_the_mean_size": 8.5, "mean_absolute_difference_in_changes_between_members_as_percent_of_their_mean_size": 20.7}, "HSE06-D3 against r²SCAN+rVV10": {"on_each_member's_sign": {"agree": 2, "disagree": 0}, "on_each_pair's_order": {"agree": 1, "disagree": 0}, "mean_difference": -0.045, "mean_absolute_difference_as_percent_of_the_mean_size": 4.2, "mean_absolute_difference_in_changes_between_members_as_percent_of_their_mean_size": 17.2}, "ωB97M-V against r²SCAN+rVV10": {"on_each_member's_sign": {"agree": 2, "disagree": 0}, "on_each_pair's_order": {"agree": 1, "disagree": 0}, "mean_difference": -0.04, "mean_absolute_difference_as_percent_of_the_mean_size": 3.8, "mean_absolute_difference_in_changes_between_members_as_percent_of_their_mean_size": 20.7}, "vdW-DF2 against r²SCAN+rVV10": {"on_each_member's_sign": {"agree": 2, "disagree": 0}, "on_each_pair's_order": {"agree": 0, "disagree": 0, "too_close_to_tell": 1}, "mean_difference": 0.105, "mean_absolute_difference_as_percent_of_the_mean_size": 12.2, "mean_absolute_difference_in_changes_between_members_as_percent_of_their_mean_size": null}}}]}